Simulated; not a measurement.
{"material": "R-3m Sr₃P₂O₈(0001) on Cmcm BaPdS₂(110)", "family": "junctions of semiconductors and insulators", "design": {"substrate": "BaPdS2", "film": "Sr3P2O8", "fit": 1}, "method": "One abrupt interface between two stoichiometric slabs in vacuum, at 0 K, with the film strained to the substrate. Indices are on the axes of each space group's standard setting. Each crystal was relaxed beforehand in r²SCAN+rVV10 in VASP. The learned potential PET-MAD ranked its faces and endings, and with D3 chose the arrangement, and but for magnetic metals and some other magnets set the film's thinning and inner displacements and each slab's far face, which DFT holds as they are. r²SCAN+rVV10 in our DFT code (PAW, 480 eV, dipole correction) relaxed up to 6 Å on each side of the interface, and the same atoms of each slab alone, for up to three pairs of endings. The values are those of the pair with the highest work of separation less the cost of its two cuts, which is the potential's less what the bare slabs gain in DFT. Band edges are those of the unstrained bulk crystals in HSE06, plus any spin–orbit shift from r²SCAN in VASP, lined up by the atoms' potentials in each slab's middle, and followed to the interface along any field there.", "check_against_measurements": {"summary": "The valence offsets were compared with published measurements on 103 pairs, whatever face was measured, and the conduction offsets on 40, many of them derived from measured gaps. They were 0.91 and 0.93 eV off (root mean square). Half of the valence offsets were within 0.38 eV, but 19 missed by over 1 eV, and the worst by 3.9 eV. Sorted afterwards, those with a face that is said to be made neutral by a partly filled plane, or with a warning of a field, did no better than predicting no change, and those with a gap of over 6 eV were about 1.2 eV off. The work and the dipole are unchecked. About a fifth of the library was added after this comparison: most of its magnets, ordered alloys and semimetals, every crystal of over 24 atoms, and those with Pr, Nd or a noble gas.", "properties": {"valence offset": {"bar": "missed, with a mean error in a change of 0.92 eV, against a bar of 0.35 and 1.76 for predicting no change", "least_change_taken_as_resolved": "0.95 eV"}, "conduction offset": {"bar": "missed, with a mean error in a change of 0.70 eV, against a bar of 0.35 and 1.42 for predicting no change", "least_change_taken_as_resolved": "0.95 eV"}}}, "known_limit": "Our DFT code often warns that a k-mesh, which is shifted off Γ, lacks the crystal's symmetry. For 107 bulk crystals with that warning, the HSE06 gaps were within 0.1 eV of VASP's. Its effect on the slabs is untested.", "warnings": ["Nothing tests how far the two crystals would react in time, or whether this interface could be grown. Other faces, endings or oxygen contents can give very different values."], "caution": "Some of these results are doubtful; see the notes after them.", "substrate": {"formula": "BaPdS2", "space_group": "Cmcm", "lattice_lengths_A": [6.777, 10.667, 5.605], "face": "(110)", "cells_in_the_ending": 1, "outer_planes_before_relaxing": "BaS, S at 1.2 Å, Pd₂ at 2.0 Å, S at 2.8 Å", "on_the_relaxed_bare_face": "each element's outermost atom lies at a depth of 0.0 Å for S, 0.2 Å for Ba and 1.9 Å for Pd", "hse06_gap_eV": 1.2, "r2scan_rvv10_gap_without_spin_orbit_coupling_eV": 0.33, "spin_orbit_coupling_included": true, "bare_ionisation_energy_eV": 4.14, "bare_electron_affinity_eV": 2.94}, "film": {"formula": "Sr3P2O8", "space_group": "R-3m", "lattice_lengths_A": [5.363, 5.363, 19.742], "face": "(0001)", "cells_in_the_ending": 1, "outer_planes_before_relaxing": "Sr, O₃ at 0.5 Å, P at 1.1 Å, SrO₂ at 2.5 Å", "on_the_relaxed_bare_face": "each element's outermost atom lies at a depth of 0.0 Å for Sr, 0.3 Å for O and 0.9 Å for P", "note": "The lattice lengths are the unstrained crystal's, and the bare levels the strained film's.", "hse06_gap_eV": 7.53, "r2scan_rvv10_gap_without_spin_orbit_coupling_eV": 6.48, "spin_orbit_coupling_included": true, "bare_ionisation_energy_eV": 5.52, "bare_electron_affinity_eV": -2.02}, "fit": "4 cells of Sr₃P₂O₈(0001) on 3 of BaPdS₂(110), with [1-210] along [001], in 106.2 Å² and 252 atoms; the film is strained by +4.5% and +2.0% in the plane and −1.5% along its normal", "values": {"valence_offset_eV": -2.54, "conduction_offset_eV": 3.79, "work_of_separation_J_per_m2": 0.57, "shortest_distance_across_A": 2.67, "interface_dipole_eV": -1.16, "alignment": "straddling (type I), with the lower conduction edge in BaPdS₂ and the higher valence edge in BaPdS₂"}, "standard_errors": {}, "definitions": {"valence_offset_eV": "The film's valence edge less the substrate's.", "conduction_offset_eV": "The film's conduction edge less the substrate's.", "work_of_separation_J_per_m2": "The energy to part the interface into two relaxed slabs, with the film still strained.", "shortest_distance_across_A": "The shortest distance between an atom of the substrate and one of the film.", "interface_dipole_eV": "How far joining raises the film's levels against the substrate's, from where a common vacuum level puts them."}, "search": ["the learned potential PET-MAD, with D3's dispersion, relaxed 32 placings, and has a work of separation of 0.58 J/m² for this one", "BaPdS₂ ends, before relaxing and in one cell of its face, in BaS, S at 1.2 Å, Pd₂ at 2.0 Å, S at 2.8 Å", "Sr₃P₂O₈ ends, before relaxing and in one cell of its face, in Sr, O₃ at 0.5 Å, P at 1.1 Å, SrO₂ at 2.5 Å"], "other_endings": [], "bonding": "shortest distance across 2.67 Å (O–Ba, the film's atom first); contacts within 1.17 times their covalent radii and 0.7 Å of both atoms' shortest: O–Ba 5.6 per nm² at 2.67–3.07 Å, Sr–S 5.6 per nm² at 2.87–3.43 Å, Sr–Ba 0.9 per nm² at 3.44 Å, P–Ba 0.9 per nm² at 3.53 Å", "structure": {"cell_A": [[5.605, 0.0, 0.0], [0.0, 18.956, 0.0], [0.0, 0.0, 56.0]], "symbols": "Ba S S Pd Pd S S Ba Ba S S Pd Pd S S Ba Ba S S Pd Pd S S Ba Ba S S Pd Pd S S Ba Ba S S Pd Pd S S Ba Ba S S Pd Pd S S Ba Ba S S Pd Pd S S Ba Ba S S Pd Pd S S Ba Ba S S Pd Pd S S Ba Ba S S Pd Pd S S Ba Ba S S Pd Pd S S Ba Ba S S Pd Pd S S Ba Sr O O O P O Sr O P O O O Sr Sr O O O P O Sr O P O O O Sr Sr O O O P O Sr O P O O O Sr Sr O O O P O Sr O P O O O Sr Sr O O O P O Sr O P O O O Sr Sr O O O P O Sr O P O O O Sr Sr O O O P O Sr O P O O O Sr Sr O O O P O Sr O P O O O Sr Sr O O O P O Sr O P O O O Sr Sr O O O P O Sr O P O O O Sr Sr O O O P O Sr O P O O O Sr Sr O O O P O Sr O P O O O Sr", "substrate_atoms": 96, "positions_from_the_learned_potential_A": [[4.21, 1.13, 7.78], [4.2, 4.35, 7.57], [1.4, 6.27, 8.6], [2.8, 4.51, 9.45], [0.01, 4.5, 9.44], [4.21, 2.8, 10.31], [1.4, 4.59, 11.39], [1.4, 1.38, 11.5], [4.2, 4.12, 13.2], [4.2, 0.94, 13.29], [1.4, 2.68, 14.39], [2.8, 0.95, 15.2], [0.0, 0.95, 15.2], [4.2, 5.54, 16.01], [1.4, 0.96, 17.11], [1.4, 4.1, 17.2], [4.2, 0.49, 18.92], [4.2, 3.63, 19.01], [1.4, 5.36, 20.11], [2.8, 3.63, 20.92], [0.0, 3.63, 20.92], [4.2, 1.9, 21.73], [1.4, 3.64, 22.83], [1.4, 0.46, 22.92], [4.22, 3.15, 24.61], [4.05, 6.28, 24.63], [1.63, 1.77, 25.84], [3.07, 0.06, 26.73], [0.26, 0.07, 26.69], [3.93, 4.63, 27.47], [1.66, 0.17, 28.56], [0.92, 3.44, 28.34], [4.21, 7.45, 7.78], [4.2, 10.67, 7.57], [1.4, 12.59, 8.6], [2.8, 10.83, 9.45], [0.01, 10.82, 9.44], [4.21, 9.11, 10.31], [1.4, 10.91, 11.39], [1.4, 7.7, 11.5], [4.2, 10.44, 13.2], [4.2, 7.26, 13.29], [1.4, 9.0, 14.39], [2.8, 7.27, 15.2], [0.0, 7.27, 15.2], [4.2, 11.86, 16.01], [1.4, 7.27, 17.11], [1.4, 10.42, 17.2], [4.2, 6.81, 18.92], [4.2, 9.95, 19.01], [1.4, 11.68, 20.11], [2.8, 9.95, 20.92], [0.0, 9.95, 20.92], [4.2, 8.22, 21.73], [1.4, 9.96, 22.83], [1.4, 6.78, 22.92], [4.13, 9.51, 24.61], [4.24, 12.62, 24.71], [1.22, 8.08, 25.71], [2.61, 6.36, 26.54], [5.39, 6.38, 26.58], [4.15, 10.88, 27.55], [1.24, 6.49, 28.39], [1.28, 9.64, 28.35], [4.21, 13.77, 7.78], [4.2, 16.99, 7.57], [1.4, 18.91, 8.6], [2.8, 17.15, 9.45], [0.01, 17.14, 9.44], [4.21, 15.43, 10.31], [1.4, 17.22, 11.39], [1.4, 14.02, 11.5], [4.2, 16.76, 13.2], [4.2, 13.58, 13.29], [1.4, 15.32, 14.39], [2.8, 13.59, 15.2], [0.0, 13.59, 15.2], [4.2, 18.18, 16.01], [1.4, 13.59, 17.11], [1.4, 16.73, 17.2], [4.2, 13.12, 18.92], [4.2, 16.27, 19.01], [1.4, 18.0, 20.11], [2.8, 16.27, 20.92], [0.0, 16.27, 20.92], [4.2, 14.54, 21.73], [1.4, 16.28, 22.83], [1.4, 13.1, 22.92], [4.28, 15.82, 24.72], [4.41, 18.92, 24.75], [1.41, 14.4, 25.94], [2.8, 12.62, 26.64], [5.59, 12.64, 26.68], [4.55, 17.3, 27.6], [1.41, 12.66, 28.51], [2.58, 15.43, 28.97], [0.11, 0.99, 48.43], [4.16, 17.61, 48.05], [1.64, 17.62, 48.05], [2.91, 0.85, 48.11], [2.9, 18.36, 47.54], [0.1, 0.95, 46.18], [0.11, 16.76, 46.18], [2.9, 18.41, 46.0], [0.1, 0.97, 44.64], [1.63, 15.92, 44.16], [4.18, 15.93, 44.16], [0.1, 18.46, 44.14], [2.91, 18.34, 43.62], [0.1, 16.79, 42.12], [1.37, 0.24, 41.56], [4.44, 0.24, 41.56], [2.91, 16.67, 41.58], [2.91, 15.2, 41.06], [0.1, 16.75, 39.73], [2.9, 18.36, 39.63], [2.91, 15.23, 39.53], [0.1, 16.77, 38.2], [4.44, 17.51, 37.7], [1.37, 17.52, 37.7], [0.11, 15.31, 37.68], [2.91, 15.18, 37.14], [2.91, 18.37, 35.64], [1.36, 16.05, 35.06], [4.42, 16.09, 35.08], [0.12, 18.27, 35.13], [0.09, 16.82, 34.58], [3.01, 18.07, 33.35], [0.05, 1.05, 33.24], [0.1, 16.92, 33.05], [2.9, 18.34, 31.86], [1.65, 0.23, 31.54], [4.14, 0.17, 31.36], [2.85, 17.0, 31.1], [0.09, 17.31, 30.71], [2.91, 15.21, 48.43], [1.36, 12.87, 48.05], [4.44, 12.88, 48.05], [0.11, 15.06, 48.11], [0.1, 13.62, 47.54], [2.9, 15.17, 46.18], [2.91, 12.02, 46.18], [0.1, 13.67, 46.0], [2.9, 15.18, 44.64], [4.43, 11.18, 44.16], [1.38, 11.19, 44.16], [2.91, 13.72, 44.14], [0.1, 13.6, 43.62], [2.91, 12.05, 42.12], [4.17, 14.45, 41.56], [1.64, 14.46, 41.56], [0.11, 11.93, 41.58], [0.1, 10.46, 41.06], [2.91, 12.01, 39.73], [0.1, 13.62, 39.63], [0.11, 10.49, 39.53], [2.91, 12.03, 38.2], [1.64, 12.77, 37.7], [4.17, 12.78, 37.7], [2.91, 10.57, 37.68], [0.1, 10.44, 37.14], [0.1, 13.63, 35.64], [4.22, 11.35, 34.97], [1.67, 11.29, 35.11], [2.88, 13.52, 35.07], [2.91, 12.06, 34.54], [5.47, 13.95, 33.18], [2.88, 15.25, 33.11], [2.76, 12.08, 33.01], [5.56, 13.82, 31.65], [4.2, 14.29, 30.99], [1.08, 14.73, 31.09], [0.13, 12.33, 31.29], [3.34, 11.86, 30.69], [0.11, 10.47, 48.43], [4.16, 8.13, 48.05], [1.64, 8.14, 48.05], [2.91, 10.32, 48.11], [2.9, 8.88, 47.54], [0.1, 10.43, 46.18], [0.11, 7.28, 46.18], [2.9, 8.93, 46.0], [0.1, 10.44, 44.64], [1.63, 6.44, 44.16], [4.18, 6.45, 44.16], [0.1, 8.98, 44.14], [2.91, 8.86, 43.62], [0.1, 7.31, 42.12], [1.37, 9.72, 41.56], [4.44, 9.72, 41.56], [2.91, 7.19, 41.58], [2.91, 5.73, 41.06], [0.1, 7.27, 39.73], [2.9, 8.88, 39.63], [2.91, 5.75, 39.53], [0.1, 7.29, 38.2], [4.44, 8.04, 37.7], [1.37, 8.04, 37.7], [0.11, 5.83, 37.68], [2.91, 5.7, 37.14], [2.91, 8.89, 35.64], [1.35, 6.52, 35.15], [4.4, 6.54, 35.01], [0.08, 8.74, 35.04], [0.11, 7.26, 34.57], [2.7, 8.97, 33.23], [0.41, 10.46, 33.04], [0.24, 7.19, 33.05], [2.96, 8.84, 31.72], [1.85, 9.64, 30.96], [4.33, 9.47, 31.32], [2.95, 7.37, 31.28], [5.37, 6.99, 30.79], [2.91, 5.73, 48.43], [1.36, 3.39, 48.05], [4.44, 3.4, 48.05], [0.11, 5.58, 48.11], [0.1, 4.14, 47.54], [2.9, 5.69, 46.18], [2.91, 2.54, 46.18], [0.1, 4.19, 46.0], [2.9, 5.71, 44.64], [4.43, 1.71, 44.16], [1.38, 1.71, 44.16], [2.91, 4.24, 44.14], [0.1, 4.12, 43.62], [2.91, 2.57, 42.12], [4.17, 4.98, 41.56], [1.64, 4.98, 41.56], [0.11, 2.45, 41.58], [0.1, 0.99, 41.06], [2.91, 2.53, 39.73], [0.1, 4.14, 39.63], [0.11, 1.01, 39.53], [2.91, 2.55, 38.2], [1.64, 3.3, 37.7], [4.17, 3.3, 37.7], [2.91, 1.09, 37.68], [0.1, 0.97, 37.14], [0.1, 4.15, 35.64], [4.22, 1.85, 35.19], [1.68, 1.81, 35.09], [2.91, 4.03, 35.11], [2.95, 2.56, 34.64], [0.31, 3.77, 33.22], [2.68, 5.63, 33.09], [3.06, 2.53, 33.11], [0.11, 3.96, 31.71], [4.43, 4.76, 31.41], [1.34, 4.67, 31.1], [5.6, 2.59, 30.98], [3.04, 2.34, 30.82]], "relaxed_positions_A": [[4.21, 1.13, 7.78], [4.2, 4.35, 7.57], [1.4, 6.27, 8.6], [2.8, 4.51, 9.45], [0.01, 4.5, 9.44], [4.21, 2.8, 10.31], [1.4, 4.59, 11.39], [1.4, 1.38, 11.5], [4.2, 4.12, 13.2], [4.2, 0.94, 13.29], [1.4, 2.68, 14.39], [2.8, 0.95, 15.2], [0.0, 0.95, 15.2], [4.2, 5.54, 16.01], [1.4, 0.96, 17.11], [1.4, 4.1, 17.2], [4.2, 0.49, 18.92], [4.2, 3.63, 19.01], [1.4, 5.36, 20.11], [2.8, 3.63, 20.92], [0.0, 3.63, 20.92], [4.2, 1.9, 21.73], [1.4, 3.64, 22.83], [1.4, 0.46, 22.92], [4.21, 3.15, 24.62], [4.04, 6.29, 24.65], [1.64, 1.75, 25.83], [3.08, 0.04, 26.74], [0.27, 0.06, 26.7], [3.94, 4.63, 27.48], [1.67, 0.13, 28.56], [0.92, 3.41, 28.34], [4.21, 7.45, 7.78], [4.2, 10.67, 7.57], [1.4, 12.59, 8.6], [2.8, 10.83, 9.45], [0.01, 10.82, 9.44], [4.21, 9.11, 10.31], [1.4, 10.91, 11.39], [1.4, 7.7, 11.5], [4.2, 10.44, 13.2], [4.2, 7.26, 13.29], [1.4, 9.0, 14.39], [2.8, 7.27, 15.2], [0.0, 7.27, 15.2], [4.2, 11.86, 16.01], [1.4, 7.27, 17.11], [1.4, 10.42, 17.2], [4.2, 6.81, 18.92], [4.2, 9.95, 19.01], [1.4, 11.68, 20.11], [2.8, 9.95, 20.92], [0.0, 9.95, 20.92], [4.2, 8.22, 21.73], [1.4, 9.96, 22.83], [1.4, 6.78, 22.92], [4.14, 9.52, 24.6], [4.25, 12.64, 24.74], [1.21, 8.06, 25.72], [2.61, 6.35, 26.54], [5.39, 6.38, 26.59], [4.15, 10.87, 27.56], [1.23, 6.46, 28.38], [1.29, 9.62, 28.36], [4.21, 13.77, 7.78], [4.2, 16.99, 7.57], [1.4, 18.91, 8.6], [2.8, 17.15, 9.45], [0.01, 17.14, 9.44], [4.21, 15.43, 10.31], [1.4, 17.22, 11.39], [1.4, 14.02, 11.5], [4.2, 16.76, 13.2], [4.2, 13.58, 13.29], [1.4, 15.32, 14.39], [2.8, 13.59, 15.2], [0.0, 13.59, 15.2], [4.2, 18.18, 16.01], [1.4, 13.59, 17.11], [1.4, 16.73, 17.2], [4.2, 13.12, 18.92], [4.2, 16.27, 19.01], [1.4, 18.0, 20.11], [2.8, 16.27, 20.92], [0.0, 16.27, 20.92], [4.2, 14.54, 21.73], [1.4, 16.28, 22.83], [1.4, 13.1, 22.92], [4.28, 15.84, 24.72], [4.43, 18.93, 24.77], [1.42, 14.36, 25.93], [2.8, 12.59, 26.64], [5.58, 12.64, 26.7], [4.55, 17.31, 27.62], [1.43, 12.63, 28.51], [2.58, 15.42, 28.96], [0.1, 0.98, 48.44], [4.15, 17.6, 48.05], [1.63, 17.61, 48.06], [2.9, 0.84, 48.11], [2.89, 18.35, 47.54], [0.09, 0.94, 46.18], [0.1, 16.75, 46.18], [2.89, 18.4, 46.0], [0.09, 0.96, 44.65], [1.62, 15.91, 44.16], [4.17, 15.92, 44.16], [0.09, 18.45, 44.15], [2.9, 18.33, 43.62], [0.09, 16.78, 42.13], [1.36, 0.23, 41.56], [4.43, 0.24, 41.56], [2.9, 16.66, 41.58], [2.9, 15.2, 41.06], [0.09, 16.74, 39.74], [2.89, 18.35, 39.63], [2.9, 15.22, 39.53], [0.09, 16.76, 38.21], [4.43, 17.51, 37.7], [1.36, 17.51, 37.7], [0.1, 15.3, 37.68], [2.9, 15.17, 37.14], [2.9, 18.36, 35.65], [1.36, 16.05, 35.07], [4.42, 16.08, 35.08], [0.11, 18.27, 35.14], [0.09, 16.81, 34.58], [3.03, 18.07, 33.35], [0.03, 1.04, 33.24], [0.1, 16.91, 33.05], [2.9, 18.33, 31.86], [1.65, 0.21, 31.56], [4.13, 0.16, 31.36], [2.84, 16.99, 31.11], [0.09, 17.3, 30.7], [2.9, 15.2, 48.44], [1.35, 12.86, 48.05], [4.43, 12.87, 48.06], [0.1, 15.05, 48.11], [0.09, 13.61, 47.54], [2.89, 15.16, 46.18], [2.9, 12.01, 46.18], [0.09, 13.66, 46.0], [2.89, 15.18, 44.65], [4.42, 11.18, 44.16], [1.37, 11.18, 44.16], [2.9, 13.71, 44.15], [0.09, 13.59, 43.62], [2.9, 12.04, 42.13], [4.16, 14.45, 41.56], [1.63, 14.45, 41.56], [0.1, 11.92, 41.58], [0.09, 10.46, 41.06], [2.9, 12.0, 39.74], [0.09, 13.61, 39.63], [0.1, 10.48, 39.53], [2.9, 12.02, 38.21], [1.63, 12.77, 37.7], [4.16, 12.77, 37.7], [2.9, 10.56, 37.68], [0.09, 10.44, 37.14], [0.09, 13.62, 35.65], [4.22, 11.35, 34.97], [1.67, 11.29, 35.12], [2.88, 13.51, 35.08], [2.9, 12.06, 34.55], [5.48, 13.95, 33.19], [2.88, 15.24, 33.11], [2.75, 12.09, 33.02], [5.56, 13.82, 31.66], [4.21, 14.29, 31.01], [1.09, 14.71, 31.09], [0.12, 12.32, 31.31], [3.34, 11.86, 30.7], [0.1, 10.46, 48.44], [4.15, 8.12, 48.05], [1.63, 8.13, 48.06], [2.9, 10.32, 48.11], [2.89, 8.88, 47.54], [0.09, 10.42, 46.18], [0.1, 7.27, 46.18], [2.89, 8.92, 46.0], [0.09, 10.44, 44.65], [1.62, 6.44, 44.16], [4.17, 6.44, 44.16], [0.09, 8.97, 44.15], [2.9, 8.86, 43.62], [0.09, 7.3, 42.13], [1.36, 9.71, 41.56], [4.43, 9.71, 41.56], [2.9, 7.18, 41.58], [2.9, 5.72, 41.06], [0.09, 7.26, 39.74], [2.89, 8.87, 39.63], [2.9, 5.74, 39.53], [0.09, 7.28, 38.21], [4.43, 8.03, 37.7], [1.36, 8.03, 37.7], [0.1, 5.82, 37.68], [2.9, 5.7, 37.14], [2.9, 8.88, 35.65], [1.34, 6.52, 35.16], [4.4, 6.53, 35.02], [0.07, 8.73, 35.04], [0.1, 7.25, 34.58], [2.69, 8.97, 33.24], [0.41, 10.46, 33.04], [0.24, 7.17, 33.05], [2.95, 8.84, 31.73], [1.85, 9.64, 30.97], [4.32, 9.46, 31.34], [2.94, 7.37, 31.3], [5.35, 6.97, 30.79], [2.9, 5.72, 48.44], [1.35, 3.39, 48.05], [4.43, 3.4, 48.06], [0.1, 5.58, 48.11], [0.09, 4.14, 47.54], [2.89, 5.68, 46.18], [2.9, 2.53, 46.18], [0.09, 4.18, 46.0], [2.89, 5.7, 44.65], [4.42, 1.7, 44.16], [1.37, 1.7, 44.16], [2.9, 4.23, 44.15], [0.09, 4.12, 43.62], [2.9, 2.56, 42.13], [4.16, 4.97, 41.56], [1.63, 4.97, 41.56], [0.1, 2.44, 41.58], [0.09, 0.98, 41.06], [2.9, 2.52, 39.74], [0.09, 4.13, 39.63], [0.1, 1.0, 39.53], [2.9, 2.54, 38.21], [1.63, 3.29, 37.7], [4.16, 3.3, 37.7], [2.9, 1.08, 37.68], [0.09, 0.96, 37.14], [0.09, 4.14, 35.65], [4.21, 1.84, 35.2], [1.67, 1.8, 35.1], [2.9, 4.02, 35.11], [2.94, 2.55, 34.64], [0.31, 3.77, 33.23], [2.65, 5.62, 33.09], [3.06, 2.52, 33.11], [0.1, 3.95, 31.73], [4.41, 4.75, 31.44], [1.32, 4.67, 31.1], [5.59, 2.58, 31.01], [3.04, 2.32, 30.82]], "largest_force_eV_per_A": 0.062}, "notes_on_the_results": {"warnings": ["The joined cell has rearranged, moving an atom of Ba in BaPdS₂ by 1.3 Å, and another search could end elsewhere."]}, "run_times": ["structure search with the learned potential PET-MAD and D3 (252 atoms): 1,010 s on 16 vCPUs (AMD EPYC).", "r²SCAN+rVV10 potentials and edges of a bulk crystal in our DFT code, 2 runs (8 to 13 atoms): 6 to 9 s each on 16 vCPUs (AMD EPYC, Intel Xeon).", "HSE06 band edges of a bulk crystal in our DFT code, 2 runs (8 to 13 atoms): 11 to 12 s each on 16 vCPUs (AMD EPYC).", "r²SCAN+rVV10 relaxation of a slab in our DFT code (252 atoms): 918 s on 60 vCPUs (AMD EPYC).", "r²SCAN+rVV10 single point of a slab in our DFT code (252 atoms): 299 s on 60 vCPUs (Intel Xeon).", "r²SCAN+rVV10 relaxation of a slab in our DFT code, 2 runs (96 to 156 atoms): 209 to 382 s each on 16 vCPUs (AMD EPYC, Intel Xeon).", "r²SCAN+rVV10 single point of a slab in our DFT code, 2 runs (96 to 156 atoms): 108 to 136 s each on 16 vCPUs (AMD EPYC, Intel Xeon)."]}